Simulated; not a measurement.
{"material": "I-42m Cu₂ZnGeSe₄(101) on R-3 MgPSe₃(0001)", "family": "junctions of semiconductors and insulators", "design": {"substrate": "MgPSe3", "film": "Cu2ZnGeSe4", "fit": 1}, "method": "One abrupt interface between two stoichiometric slabs in vacuum, at 0 K, with the film strained to the substrate. Indices are on the axes of each space group's standard setting. Each crystal was relaxed beforehand in r²SCAN+rVV10 in VASP. The learned potential PET-MAD ranked its faces and endings, and with D3 chose the arrangement, and but for magnetic metals and some other magnets set the film's thinning and inner displacements and each slab's far face, which DFT holds as they are. r²SCAN+rVV10 in our DFT code (PAW, 480 eV, dipole correction) relaxed up to 6 Å on each side of the interface, and the same atoms of each slab alone, for up to three pairs of endings. The values are those of the pair with the highest work of separation less the cost of its two cuts, which is the potential's less what the bare slabs gain in DFT. Band edges are those of the unstrained bulk crystals in HSE06, plus any spin–orbit shift from r²SCAN in VASP, lined up by the atoms' potentials in each slab's middle, and followed to the interface along any field there.", "check_against_measurements": {"summary": "The valence offsets were compared with published measurements on 103 pairs, whatever face was measured, and the conduction offsets on 40, many of them derived from measured gaps. They were 0.91 and 0.93 eV off (root mean square). Half of the valence offsets were within 0.38 eV, but 19 missed by over 1 eV, and the worst by 3.9 eV. Sorted afterwards, those with a face that is said to be made neutral by a partly filled plane, or with a warning of a field, did no better than predicting no change, and those with a gap of over 6 eV were about 1.2 eV off. The work and the dipole are unchecked. About a fifth of the library was added after this comparison: most of its magnets, ordered alloys and semimetals, every crystal of over 24 atoms, and those with Pr, Nd or a noble gas.", "properties": {"valence offset": {"bar": "missed, with a mean error in a change of 0.92 eV, against a bar of 0.35 and 1.76 for predicting no change", "least_change_taken_as_resolved": "0.95 eV"}, "conduction offset": {"bar": "missed, with a mean error in a change of 0.70 eV, against a bar of 0.35 and 1.42 for predicting no change", "least_change_taken_as_resolved": "0.95 eV"}}}, "known_limit": "Our DFT code often warns that a k-mesh, which is shifted off Γ, lacks the crystal's symmetry. For 107 bulk crystals with that warning, the HSE06 gaps were within 0.1 eV of VASP's. Its effect on the slabs is untested.", "warnings": ["Nothing tests how far the two crystals would react in time, or whether this interface could be grown. Other faces, endings or oxygen contents can give very different values."], "substrate": {"formula": "MgPSe3", "space_group": "R-3", "lattice_lengths_A": [6.392, 6.392, 20.19], "face": "(0001)", "cells_in_the_ending": 1, "outer_planes_before_relaxing": "Se₃, P at 0.6 Å, Mg₂ at 1.7 Å, P at 2.8 Å", "on_the_relaxed_bare_face": "each element's outermost atom lies at a depth of 0.0 Å for Se, 0.6 Å for P and 1.7 Å for Mg", "hse06_gap_eV": 3.0, "r2scan_rvv10_gap_without_spin_orbit_coupling_eV": 2.45, "spin_orbit_coupling_included": true, "bare_ionisation_energy_eV": 6.6, "bare_electron_affinity_eV": 3.59}, "film": {"formula": "Cu2ZnGeSe4", "space_group": "I-42m", "lattice_lengths_A": [5.562, 5.562, 11.136], "face": "(101)", "cells_in_the_ending": 1, "outer_planes_before_relaxing": "Se, Ge at 0.6 Å, Se at 1.2 Å, Cu at 1.8 Å", "on_the_relaxed_bare_face": "each element's outermost atom lies at a depth of 0.0 Å for Se, 1.1 Å for Ge, 1.7 Å for Cu and 3.0 Å for Zn", "note": "The lattice lengths are the unstrained crystal's, and the bare levels the strained film's.", "hse06_gap_eV": 0.8, "r2scan_rvv10_gap_without_spin_orbit_coupling_eV": 0.11, "spin_orbit_coupling_included": true, "bare_ionisation_energy_eV": 5.73, "bare_electron_affinity_eV": 4.94}, "fit": "4 cells of Cu₂ZnGeSe₄(101) on 4 of MgPSe₃(0001), with [010] along [10-10], in 141.5 Å² and 280 atoms; the film is strained by +2.7% and −0.5% in the plane and −0.7% along its normal", "values": {"valence_offset_eV": 0.94, "conduction_offset_eV": -1.26, "work_of_separation_J_per_m2": 0.2, "shortest_distance_across_A": 3.38, "interface_dipole_eV": 0.08, "alignment": "straddling (type I), with the lower conduction edge in Cu₂ZnGeSe₄ and the higher valence edge in Cu₂ZnGeSe₄"}, "standard_errors": {"work_of_separation_J_per_m2": 0.03, "valence_offset_eV": 0.28, "conduction_offset_eV": 0.28, "interface_dipole_eV": 0.27, "shortest_distance_across_A": 0.46}, "definitions": {"valence_offset_eV": "The film's valence edge less the substrate's.", "conduction_offset_eV": "The film's conduction edge less the substrate's.", "work_of_separation_J_per_m2": "The energy to part the interface into two relaxed slabs, with the film still strained.", "shortest_distance_across_A": "The shortest distance between an atom of the substrate and one of the film.", "interface_dipole_eV": "How far joining raises the film's levels against the substrate's, from where a common vacuum level puts them.", "standard_errors": "Rough allowances for tied endings, a field in a slab, charge in r²SCAN's bands or a semimetal's gap on the k-mesh. They aren't statistical, and leave out the method's own error."}, "search": ["the learned potential PET-MAD, with D3's dispersion, relaxed 64 placings of 2 pairs of endings, and has a work of separation of 0.20 J/m² for this one", "MgPSe₃ ends, before relaxing and in one cell of its face, in Se₃, P at 0.6 Å, Mg₂ at 1.7 Å, P at 2.8 Å", "Cu₂ZnGeSe₄ ends, before relaxing and in one cell of its face, in Se, Ge at 0.6 Å, Se at 1.2 Å, Cu at 1.8 Å"], "other_endings": ["in the same DFT with Cu₂ZnGeSe₄ ending in Cu, Se at 0.6 Å, Zn at 1.2 Å, Se at 1.9 Å, which ranks 0.05 J/m² behind: valence offset +1.51 eV, conduction offset −0.70 eV, dipole +0.63 eV and work of separation 0.15 J/m², with a bare ionisation energy of 5.71 eV for Cu₂ZnGeSe₄ and Cu–Se nearest across (its joined cell's furthest atom, of Cu, moved 1.11 Å)", "another pair of endings ties with the first, in this ranking or in the potential's alone, so its values could have come first"], "bonding": "shortest distance across 3.38 Å (Se–Se, the film's atom first); contacts within 1.17 times their covalent radii and 0.7 Å of both atoms' shortest: none", "structure": {"cell_A": [[0.0, 11.071, 0.0], [-12.784, 0.0, 0.0], [0.0, 0.0, 57.6]], "symbols": "Se Se Se P Mg Mg P Se Se Se Se Se Se P Mg Mg P Se Se Se Se Se Se P Mg Mg P Se Se Se Se Se Se P Mg Mg P Se Se Se Se Se Se P Mg Mg P Se Se Se Se Se Se P Mg Mg P Se Se Se Se Se Se P Mg Mg P Se Se Se Se Se Se P Mg Mg P Se Se Se Se Se Se P Mg Mg P Se Se Se Se Se Se P Mg Mg P Se Se Se Se Se Se P Mg Mg P Se Se Se Se Se Se P Mg Mg P Se Se Se Cu Se Zn Se Cu Se Ge Se Cu Se Zn Se Cu Se Ge Se Cu Se Zn Se Cu Se Ge Se Cu Se Zn Se Cu Se Ge Se Cu Se Zn Se Cu Se Ge Se Cu Se Zn Se Cu Se Ge Se Cu Se Zn Se Cu Se Ge Se Cu Se Zn Se Cu Se Ge Se Cu Se Zn Se Cu Se Ge Se Cu Se Zn Se Cu Se Ge Se Cu Se Zn Se Cu Se Ge Se Cu Se Zn Se Cu Se Ge Se Cu Se Zn Se Cu Se Ge Se Cu Se Zn Se Cu Se Ge Se Cu Se Zn Se Cu Se Ge Se Cu Se Zn Se Cu Se Ge Se Cu Se Zn Se Cu Se Ge Se Cu Se Zn Se Cu Se Ge Se Cu Se Zn Se Cu Se Ge Se Cu Se Zn Se Cu Se Ge Se", "substrate_atoms": 120, "positions_from_the_learned_potential_A": [[-2.15, 3.67, 6.98], [-2.14, 0.02, 6.97], [-5.31, 1.84, 6.97], [-3.2, 1.84, 7.58], [-6.4, 3.69, 8.68], [-6.4, 0.0, 8.7], [-3.2, 1.85, 9.79], [-4.24, 0.02, 10.4], [-4.26, 3.67, 10.4], [-1.09, 1.86, 10.4], [-5.36, 1.84, 13.68], [-8.51, 3.72, 13.68], [-5.3, 5.51, 13.68], [-6.39, 0.0, 14.29], [-3.2, 1.85, 15.37], [-6.39, 3.69, 15.42], [-3.2, 5.54, 16.5], [-4.23, 3.7, 17.11], [-1.07, 1.82, 17.11], [-4.28, 0.02, 17.11], [-5.36, 5.47, 20.37], [-5.37, 1.83, 20.41], [-8.54, 3.66, 20.4], [-6.43, 3.66, 21.0], [-3.24, 5.51, 22.11], [-3.24, 1.82, 22.13], [-6.43, 3.67, 23.21], [-7.49, 1.85, 23.84], [-7.45, 5.52, 23.78], [-4.33, 3.67, 23.84], [-5.34, 9.21, 6.98], [-5.34, 5.55, 6.97], [-8.5, 7.37, 6.97], [-6.39, 7.38, 7.58], [-9.59, 9.23, 8.68], [-9.59, 5.54, 8.7], [-6.39, 7.38, 9.79], [-7.44, 5.55, 10.4], [-7.46, 9.2, 10.4], [-4.28, 7.39, 10.4], [-8.55, 7.37, 13.68], [-11.71, 9.26, 13.68], [-8.5, 11.05, 13.68], [-9.59, 5.54, 14.29], [-6.39, 7.38, 15.37], [-9.59, 9.23, 15.42], [-6.39, 11.07, 16.5], [-7.43, 9.23, 17.11], [-4.27, 7.35, 17.11], [-7.48, 5.56, 17.11], [-8.59, 11.03, 20.41], [-8.6, 7.37, 20.39], [-11.74, 9.17, 20.39], [-9.64, 9.2, 21.01], [-6.44, 11.05, 22.1], [-6.43, 7.36, 22.02], [-9.64, 9.2, 23.23], [-10.69, 7.38, 23.85], [-10.72, 11.03, 23.79], [-7.51, 9.18, 23.78], [-8.54, 3.67, 6.98], [-8.53, 0.02, 6.97], [-11.7, 1.84, 6.97], [-9.59, 1.84, 7.58], [-0.0, 3.69, 8.68], [-0.0, 0.0, 8.7], [-9.59, 1.85, 9.79], [-10.64, 0.02, 10.4], [-10.65, 3.67, 10.4], [-7.48, 1.86, 10.4], [-11.75, 1.84, 13.68], [-2.12, 3.72, 13.68], [-11.7, 5.51, 13.68], [-12.78, 0.0, 14.29], [-9.59, 1.85, 15.37], [-12.78, 3.69, 15.42], [-9.59, 5.54, 16.5], [-10.62, 3.7, 17.11], [-7.47, 1.82, 17.11], [-10.67, 0.02, 17.11], [-11.78, 5.51, 20.41], [-11.75, 1.87, 20.38], [-2.16, 3.66, 20.4], [-0.04, 3.67, 20.99], [-9.63, 5.51, 22.12], [-9.63, 1.83, 22.12], [-0.03, 3.66, 23.2], [-1.06, 1.81, 23.77], [-1.11, 5.47, 23.84], [-10.72, 3.67, 23.84], [-11.74, 9.21, 6.98], [-11.73, 5.55, 6.97], [-2.11, 7.37, 6.97], [-0.0, 7.38, 7.58], [-3.2, 9.23, 8.68], [-3.2, 5.54, 8.7], [-0.0, 7.38, 9.79], [-1.05, 5.55, 10.4], [-1.06, 9.2, 10.4], [-10.68, 7.39, 10.4], [-2.16, 7.37, 13.68], [-5.32, 9.26, 13.68], [-2.11, 11.05, 13.68], [-3.2, 5.54, 14.29], [-0.0, 7.38, 15.37], [-3.2, 9.23, 15.42], [-0.0, 11.07, 16.5], [-1.04, 9.23, 17.11], [-10.66, 7.35, 17.11], [-1.09, 5.56, 17.11], [-2.2, 11.04, 20.38], [-2.18, 7.38, 20.4], [-5.35, 9.22, 20.36], [-3.24, 9.21, 20.98], [-0.04, 11.04, 22.04], [-0.06, 7.36, 22.14], [-3.25, 9.21, 23.19], [-4.34, 7.39, 23.76], [-4.31, 11.02, 23.83], [-1.14, 9.22, 23.8], [-6.34, 0.03, 49.82], [-4.82, 9.69, 50.63], [-9.79, 8.07, 49.19], [-7.49, 1.68, 48.79], [-5.53, 8.84, 48.5], [-3.75, 7.24, 47.72], [-8.17, 0.18, 47.04], [-6.25, 9.92, 46.47], [-4.36, 0.24, 45.9], [-8.95, 1.55, 45.23], [-6.99, 8.49, 44.61], [-5.02, 7.1, 43.99], [-9.54, 0.16, 43.37], [-7.64, 9.91, 42.71], [-5.71, 0.18, 42.14], [-3.76, 9.92, 41.57], [-8.26, 8.47, 40.9], [-6.4, 1.55, 40.29], [-4.44, 8.49, 39.68], [-8.86, 9.87, 39.05], [-6.98, 0.16, 38.43], [-5.09, 9.91, 37.77], [-9.55, 8.49, 37.2], [-7.6, 1.62, 36.63], [-5.71, 8.47, 35.96], [-3.85, 7.09, 35.35], [-8.28, 0.18, 34.74], [-6.31, 9.87, 34.11], [-4.43, 0.16, 33.49], [-8.93, 1.6, 32.83], [-7.0, 8.49, 32.26], [-5.09, 7.13, 31.67], [-9.6, 0.17, 31.0], [-7.74, 9.81, 30.41], [-5.87, 0.18, 29.76], [-3.8, 9.97, 29.19], [-8.14, 8.42, 28.48], [-6.34, 7.04, 27.7], [-4.24, 8.09, 27.87], [-8.83, 10.08, 26.87], [-12.73, 8.33, 49.82], [-11.21, 6.92, 50.63], [-3.39, 5.31, 49.19], [-1.1, 9.98, 48.79], [-11.92, 6.07, 48.5], [-10.14, 4.47, 47.72], [-1.78, 8.48, 47.04], [-12.64, 7.15, 46.47], [-10.75, 8.54, 45.9], [-2.56, 9.86, 45.23], [-0.6, 5.72, 44.61], [-11.41, 4.34, 43.99], [-3.14, 8.47, 43.37], [-1.25, 7.14, 42.71], [-12.1, 8.49, 42.14], [-10.16, 7.15, 41.57], [-1.87, 5.7, 40.9], [-0.01, 9.86, 40.29], [-10.83, 5.72, 39.68], [-2.47, 7.1, 39.05], [-0.59, 8.47, 38.43], [-11.48, 7.14, 37.77], [-3.16, 5.72, 37.2], [-1.21, 9.92, 36.63], [-12.1, 5.7, 35.96], [-10.24, 4.32, 35.35], [-1.89, 8.49, 34.74], [-12.7, 7.1, 34.11], [-10.82, 8.47, 33.49], [-2.54, 9.91, 32.83], [-0.6, 5.72, 32.26], [-11.48, 4.36, 31.67], [-3.21, 8.48, 30.99], [-1.35, 7.05, 30.41], [-12.26, 8.5, 29.75], [-10.19, 7.21, 29.18], [-1.76, 5.65, 28.5], [-12.75, 4.26, 27.71], [-10.66, 5.32, 27.88], [-2.4, 7.32, 26.87], [-6.34, 5.56, 49.82], [-4.82, 4.15, 50.63], [-9.79, 2.54, 49.19], [-7.49, 7.21, 48.79], [-5.53, 3.3, 48.5], [-3.75, 1.7, 47.72], [-8.17, 5.71, 47.04], [-6.25, 4.38, 46.47], [-4.36, 5.78, 45.9], [-8.95, 7.09, 45.23], [-6.99, 2.95, 44.61], [-5.02, 1.57, 43.99], [-9.54, 5.7, 43.37], [-7.64, 4.37, 42.71], [-5.71, 5.72, 42.14], [-3.76, 4.38, 41.57], [-8.26, 2.94, 40.9], [-6.4, 7.09, 40.29], [-4.44, 2.95, 39.68], [-8.86, 4.34, 39.05], [-6.98, 5.7, 38.43], [-5.09, 4.37, 37.77], [-9.55, 2.95, 37.2], [-7.6, 7.15, 36.63], [-5.71, 2.94, 35.96], [-3.85, 1.55, 35.35], [-8.28, 5.72, 34.74], [-6.31, 4.34, 34.11], [-4.43, 5.7, 33.49], [-8.93, 7.14, 32.83], [-7.0, 2.95, 32.26], [-5.09, 1.59, 31.67], [-9.61, 5.72, 30.99], [-7.74, 4.29, 30.41], [-5.87, 5.74, 29.75], [-3.81, 4.45, 29.2], [-8.17, 2.89, 28.51], [-6.38, 1.5, 27.73], [-4.29, 2.55, 27.91], [-8.83, 4.54, 26.86], [-12.73, 2.79, 49.82], [-11.21, 1.38, 50.63], [-3.39, 10.84, 49.19], [-1.1, 4.45, 48.79], [-11.92, 0.54, 48.5], [-10.14, 10.01, 47.72], [-1.78, 2.95, 47.04], [-12.64, 1.62, 46.47], [-10.75, 3.01, 45.9], [-2.56, 4.32, 45.23], [-0.6, 0.18, 44.61], [-11.41, 9.87, 43.99], [-3.14, 2.93, 43.37], [-1.25, 1.6, 42.71], [-12.1, 2.95, 42.14], [-10.16, 1.62, 41.57], [-1.87, 0.17, 40.9], [-0.01, 4.32, 40.29], [-10.83, 0.18, 39.68], [-2.47, 1.57, 39.05], [-0.59, 2.93, 38.43], [-11.48, 1.6, 37.77], [-3.16, 0.18, 37.2], [-1.21, 4.38, 36.63], [-12.1, 0.17, 35.96], [-10.24, 9.86, 35.35], [-1.89, 2.95, 34.74], [-12.7, 1.57, 34.11], [-10.82, 2.93, 33.49], [-2.54, 4.37, 32.83], [-0.6, 0.18, 32.26], [-11.49, 9.9, 31.66], [-3.21, 2.95, 31.0], [-1.35, 1.51, 30.41], [-12.26, 2.96, 29.76], [-10.2, 1.68, 29.2], [-1.77, 0.13, 28.48], [-12.75, 9.81, 27.71], [-10.66, 10.87, 27.9], [-2.48, 1.78, 26.85]], "relaxed_positions_A": [[-2.15, 3.67, 6.98], [-2.14, 0.02, 6.97], [-5.31, 1.84, 6.97], [-3.2, 1.84, 7.58], [-6.4, 3.69, 8.68], [-6.4, 0.0, 8.7], [-3.2, 1.85, 9.79], [-4.24, 0.02, 10.4], [-4.26, 3.67, 10.4], [-1.09, 1.86, 10.4], [-5.36, 1.84, 13.68], [-8.51, 3.72, 13.68], [-5.3, 5.51, 13.68], [-6.39, 0.0, 14.29], [-3.2, 1.85, 15.37], [-6.39, 3.69, 15.42], [-3.2, 5.54, 16.5], [-4.23, 3.7, 17.11], [-1.07, 1.82, 17.11], [-4.28, 0.02, 17.11], [-5.37, 5.48, 20.38], [-5.37, 1.84, 20.41], [-8.54, 3.66, 20.41], [-6.43, 3.66, 21.01], [-3.24, 5.51, 22.12], [-3.24, 1.82, 22.14], [-6.43, 3.67, 23.23], [-7.49, 1.86, 23.85], [-7.46, 5.53, 23.79], [-4.33, 3.68, 23.86], [-5.34, 9.21, 6.98], [-5.34, 5.55, 6.97], [-8.5, 7.37, 6.97], [-6.39, 7.38, 7.58], [-9.59, 9.23, 8.68], [-9.59, 5.54, 8.7], [-6.39, 7.38, 9.79], [-7.44, 5.55, 10.4], [-7.46, 9.2, 10.4], [-4.28, 7.39, 10.4], [-8.55, 7.37, 13.68], [-11.71, 9.26, 13.68], [-8.5, 11.05, 13.68], [-9.59, 5.54, 14.29], [-6.39, 7.38, 15.37], [-9.59, 9.23, 15.42], [-6.39, 11.07, 16.5], [-7.43, 9.23, 17.11], [-4.27, 7.35, 17.11], [-7.48, 5.56, 17.11], [-8.59, 11.04, 20.41], [-8.59, 7.37, 20.4], [-11.74, 9.17, 20.4], [-9.63, 9.2, 21.02], [-6.44, 11.05, 22.11], [-6.43, 7.37, 22.05], [-9.64, 9.2, 23.24], [-10.68, 7.38, 23.87], [-10.72, 11.03, 23.8], [-7.51, 9.19, 23.79], [-8.54, 3.67, 6.98], [-8.53, 0.02, 6.97], [-11.7, 1.84, 6.97], [-9.59, 1.84, 7.58], [-0.0, 3.69, 8.68], [-0.0, 0.0, 8.7], [-9.59, 1.85, 9.79], [-10.64, 0.02, 10.4], [-10.65, 3.67, 10.4], [-7.48, 1.86, 10.4], [-11.75, 1.84, 13.68], [-2.12, 3.72, 13.68], [-11.7, 5.51, 13.68], [-12.78, 0.0, 14.29], [-9.59, 1.85, 15.37], [-12.78, 3.69, 15.42], [-9.59, 5.54, 16.5], [-10.62, 3.7, 17.11], [-7.47, 1.82, 17.11], [-10.67, 0.02, 17.11], [-11.78, 5.52, 20.42], [-11.74, 1.86, 20.38], [-2.15, 3.66, 20.41], [-0.04, 3.67, 21.0], [-9.63, 5.51, 22.13], [-9.63, 1.83, 22.13], [-0.03, 3.66, 23.22], [-1.06, 1.81, 23.79], [-1.11, 5.47, 23.86], [-10.72, 3.67, 23.86], [-11.74, 9.21, 6.98], [-11.73, 5.55, 6.97], [-2.11, 7.37, 6.97], [-0.0, 7.38, 7.58], [-3.2, 9.23, 8.68], [-3.2, 5.54, 8.7], [-0.0, 7.38, 9.79], [-1.05, 5.55, 10.4], [-1.06, 9.2, 10.4], [-10.68, 7.39, 10.4], [-2.16, 7.37, 13.68], [-5.32, 9.26, 13.68], [-2.11, 11.05, 13.68], [-3.2, 5.54, 14.29], [0.0, 7.38, 15.37], [-3.2, 9.23, 15.42], [0.0, 11.07, 16.5], [-1.04, 9.23, 17.11], [-10.66, 7.35, 17.11], [-1.09, 5.56, 17.11], [-2.2, 11.05, 20.39], [-2.17, 7.38, 20.41], [-5.34, 9.22, 20.37], [-3.24, 9.21, 20.99], [-0.04, 11.04, 22.05], [-0.05, 7.36, 22.16], [-3.26, 9.21, 23.21], [-4.34, 7.38, 23.78], [-4.31, 11.02, 23.84], [-1.15, 9.23, 23.82], [-6.36, 0.01, 49.81], [-4.84, 9.68, 50.61], [-9.81, 8.06, 49.17], [-7.51, 1.67, 48.78], [-5.55, 8.83, 48.49], [-3.77, 7.23, 47.7], [-8.19, 0.17, 47.03], [-6.27, 9.91, 46.46], [-4.38, 0.23, 45.89], [-8.97, 1.54, 45.21], [-7.01, 8.48, 44.6], [-5.04, 7.09, 43.98], [-9.56, 0.15, 43.36], [-7.66, 9.9, 42.7], [-5.73, 0.17, 42.13], [-3.79, 9.91, 41.56], [-8.28, 8.46, 40.89], [-6.42, 1.54, 40.28], [-4.46, 8.48, 39.66], [-8.88, 9.86, 39.04], [-7.01, 0.15, 38.42], [-5.11, 9.9, 37.76], [-9.57, 8.47, 37.19], [-7.63, 1.6, 36.62], [-5.73, 8.46, 35.95], [-3.87, 7.08, 35.34], [-8.3, 0.17, 34.72], [-6.33, 9.86, 34.1], [-4.45, 0.15, 33.48], [-8.95, 1.59, 32.82], [-7.02, 8.47, 32.25], [-5.1, 7.14, 31.67], [-9.61, 0.18, 30.97], [-7.75, 9.8, 30.39], [-5.88, 0.18, 29.77], [-3.8, 10.0, 29.2], [-8.14, 8.39, 28.46], [-6.33, 7.03, 27.7], [-4.23, 8.1, 27.9], [-8.81, 10.09, 26.89], [-12.75, 8.32, 49.81], [-11.23, 6.91, 50.61], [-3.41, 5.3, 49.17], [-1.12, 9.97, 48.78], [-11.94, 6.06, 48.49], [-10.17, 4.46, 47.7], [-1.8, 8.47, 47.03], [-12.66, 7.14, 46.46], [-10.77, 8.53, 45.89], [-2.58, 9.85, 45.21], [-0.62, 5.71, 44.6], [-11.44, 4.33, 43.98], [-3.17, 8.46, 43.36], [-1.27, 7.13, 42.7], [-12.12, 8.47, 42.13], [-10.18, 7.14, 41.56], [-1.89, 5.69, 40.89], [-0.03, 9.85, 40.28], [-10.85, 5.71, 39.66], [-2.49, 7.09, 39.04], [-0.61, 8.46, 38.42], [-11.5, 7.13, 37.76], [-3.18, 5.71, 37.19], [-1.23, 9.91, 36.62], [-12.12, 5.69, 35.95], [-10.26, 4.31, 35.34], [-1.91, 8.48, 34.72], [-12.72, 7.09, 34.1], [-10.85, 8.46, 33.48], [-2.56, 9.9, 32.82], [-0.62, 5.71, 32.25], [-11.5, 4.37, 31.67], [-3.21, 8.48, 30.97], [-1.36, 7.04, 30.4], [-12.27, 8.49, 29.76], [-10.19, 7.23, 29.19], [-1.77, 5.62, 28.47], [-12.74, 4.26, 27.71], [-10.64, 5.32, 27.91], [-2.37, 7.34, 26.9], [-6.36, 5.55, 49.81], [-4.84, 4.14, 50.61], [-9.81, 2.53, 49.17], [-7.51, 7.2, 48.78], [-5.55, 3.29, 48.49], [-3.77, 1.69, 47.7], [-8.19, 5.7, 47.03], [-6.27, 4.37, 46.46], [-4.38, 5.77, 45.89], [-8.97, 7.08, 45.21], [-7.01, 2.94, 44.6], [-5.04, 1.56, 43.98], [-9.56, 5.69, 43.36], [-7.66, 4.36, 42.7], [-5.73, 5.71, 42.13], [-3.79, 4.37, 41.56], [-8.28, 2.92, 40.89], [-6.42, 7.08, 40.28], [-4.46, 2.94, 39.66], [-8.88, 4.33, 39.04], [-7.01, 5.69, 38.42], [-5.11, 4.36, 37.76], [-9.57, 2.94, 37.19], [-7.63, 7.14, 36.62], [-5.73, 2.92, 35.95], [-3.87, 1.54, 35.34], [-8.3, 5.71, 34.72], [-6.33, 4.33, 34.1], [-4.45, 5.69, 33.48], [-8.95, 7.13, 32.82], [-7.02, 2.94, 32.25], [-5.11, 1.59, 31.67], [-9.61, 5.72, 30.97], [-7.75, 4.28, 30.4], [-5.88, 5.74, 29.77], [-3.8, 4.47, 29.2], [-8.17, 2.87, 28.47], [-6.36, 1.5, 27.73], [-4.26, 2.55, 27.94], [-8.8, 4.56, 26.88], [-12.75, 2.78, 49.81], [-11.23, 1.37, 50.61], [-3.41, 10.83, 49.17], [-1.12, 4.44, 48.78], [-11.94, 0.52, 48.49], [-10.17, 9.99, 47.7], [-1.8, 2.94, 47.03], [-12.66, 1.61, 46.46], [-10.77, 3.0, 45.89], [-2.58, 4.31, 45.21], [-0.62, 0.17, 44.6], [-11.44, 9.86, 43.98], [-3.17, 2.92, 43.36], [-1.27, 1.59, 42.7], [-12.12, 2.94, 42.13], [-10.18, 1.6, 41.56], [-1.89, 0.16, 40.89], [-0.03, 4.31, 40.28], [-10.85, 0.17, 39.66], [-2.49, 1.56, 39.04], [-0.61, 2.92, 38.42], [-11.5, 1.59, 37.76], [-3.18, 0.17, 37.19], [-1.23, 4.37, 36.62], [-12.12, 0.16, 35.95], [-10.26, 9.85, 35.34], [-1.91, 2.94, 34.72], [-12.72, 1.56, 34.1], [-10.85, 2.92, 33.48], [-2.56, 4.36, 32.82], [-0.62, 0.17, 32.25], [-11.5, 9.9, 31.66], [-3.22, 2.95, 30.97], [-1.36, 1.5, 30.39], [-12.28, 2.96, 29.77], [-10.19, 1.71, 29.21], [-1.77, 0.11, 28.45], [-12.74, 9.81, 27.72], [-10.64, 10.86, 27.94], [-2.44, 1.8, 26.88]], "largest_force_eV_per_A": 0.03}, "run_times": ["structure search with the learned potential PET-MAD and D3 (280 atoms): 517 s on 16 vCPUs (Intel Xeon).", "r²SCAN+rVV10 potentials and edges of a bulk crystal in our DFT code, 2 runs (8 to 10 atoms): 7 to 9 s each on 16 vCPUs (AMD EPYC, Intel Xeon).", "HSE06 band edges of a bulk crystal in our DFT code, 2 runs (8 to 10 atoms): 12 to 19 s each on 16 vCPUs (AMD EPYC, Intel Xeon).", "r²SCAN+rVV10 relaxation of a slab in our DFT code, 2 runs (280 atoms): 709 to 1,318 s each on 60 vCPUs (Intel Xeon).", "r²SCAN+rVV10 single point of a slab in our DFT code, 2 runs (280 atoms): 275 to 489 s each on 60 vCPUs (Intel Xeon).", "r²SCAN+rVV10 relaxation of a slab in our DFT code, 3 runs (120 to 160 atoms): 272 to 305 s each on 16 vCPUs (AMD EPYC, Intel Xeon).", "r²SCAN+rVV10 single point of a slab in our DFT code, 3 runs (120 to 160 atoms): 122 to 158 s each on 16 vCPUs (AMD EPYC, Intel Xeon).", "r²SCAN+rVV10 relaxation of a slab in our DFT code, with no result as it stopped with an error, 4 runs: 298 to 679 s each on 16 vCPUs (AMD EPYC, Intel Xeon).", "r²SCAN+rVV10 single point of a slab in our DFT code, with no result as it stopped with an error, 4 runs: 406 to 618 s each on 16 vCPUs (AMD EPYC, Intel Xeon)."]}